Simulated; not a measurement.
{"material": "P4₂/nmc ZrO₂(001) on Cmcm Ca₃VN₃(100)", "family": "junctions of semiconductors and insulators", "design": {"substrate": "Ca3VN3", "film": "ZrO2 P4_2/nmc", "fit": 1}, "method": "One abrupt interface between two stoichiometric slabs in vacuum, at 0 K, with the film strained to the substrate. Indices are on the axes of each space group's standard setting. Each crystal was relaxed beforehand in r²SCAN+rVV10 in VASP. The learned potential PET-MAD ranked its faces and endings, and with D3 chose the arrangement, and but for magnetic metals and some other magnets set the film's thinning and inner displacements and each slab's far face, which DFT holds as they are. r²SCAN+rVV10 in our DFT code (PAW, 480 eV, dipole correction) relaxed up to 6 Å on each side of the interface, and the same atoms of each slab alone, for up to three pairs of endings. The values are those of the pair with the highest work of separation less the cost of its two cuts, which is the potential's less what the bare slabs gain in DFT. Band edges are those of the unstrained bulk crystals in HSE06, plus any spin–orbit shift from r²SCAN in VASP, lined up by the atoms' potentials in each slab's middle, and followed to the interface along any field there.", "check_against_measurements": {"summary": "The valence offsets were compared with published measurements on 103 pairs, whatever face was measured, and the conduction offsets on 40, many of them derived from measured gaps. They were 0.91 and 0.93 eV off (root mean square). Half of the valence offsets were within 0.38 eV, but 19 missed by over 1 eV, and the worst by 3.9 eV. Sorted afterwards, those with a face that is said to be made neutral by a partly filled plane, or with a warning of a field, did no better than predicting no change, and those with a gap of over 6 eV were about 1.2 eV off. The work and the dipole are unchecked. About a fifth of the library was added after this comparison: most of its magnets, ordered alloys and semimetals, every crystal of over 24 atoms, and those with Pr, Nd or a noble gas.", "properties": {"valence offset": {"bar": "missed, with a mean error in a change of 0.92 eV, against a bar of 0.35 and 1.76 for predicting no change", "least_change_taken_as_resolved": "0.95 eV"}, "conduction offset": {"bar": "missed, with a mean error in a change of 0.70 eV, against a bar of 0.35 and 1.42 for predicting no change", "least_change_taken_as_resolved": "0.95 eV"}}}, "warnings": ["Nothing tests how far the two crystals would react in time, or whether this interface could be grown. Other faces, endings or oxygen contents can give very different values."], "caution": "Some of these results are doubtful; see the notes after them.", "substrate": {"formula": "Ca3VN3", "space_group": "Cmcm", "lattice_lengths_A": [8.495, 10.317, 5.046], "face": "(100)", "cells_in_the_ending": 1, "outer_planes_before_relaxing": "Ca₂N₂, Ca₂V₂N₂ at 1.8 Å", "on_the_relaxed_bare_face": "each element's outermost atom lies at a depth of 0.0 Å for Ca, 0.3 Å for N and 1.8 Å for V", "hse06_gap_eV": 1.91, "r2scan_rvv10_gap_without_spin_orbit_coupling_eV": 1.05, "spin_orbit_coupling_included": false, "bare_ionisation_energy_eV": 2.72, "bare_electron_affinity_eV": 0.81}, "film": {"formula": "ZrO2", "space_group": "P4_2/nmc", "lattice_lengths_A": [3.596, 3.596, 5.201], "face": "(001)", "cells_in_the_ending": 1, "outer_planes_before_relaxing": "O, Zr at 1.0 Å, O at 2.1 Å, O at 2.6 Å", "on_the_relaxed_bare_face": "each element's outermost atom lies at a depth of 0.0 Å for O and 0.9 Å for Zr", "note": "The lattice lengths are the unstrained crystal's, and the bare levels the strained film's.", "hse06_gap_eV": 5.69, "r2scan_rvv10_gap_without_spin_orbit_coupling_eV": 4.58, "spin_orbit_coupling_included": true, "bare_ionisation_energy_eV": 8.89, "bare_electron_affinity_eV": 3.2}, "fit": "4 cells of ZrO₂(001) on 1 of Ca₃VN₃(100), with [110] along [001], in 52.1 Å² and 168 atoms; the film is strained by +1.4% and −0.8% in the plane and +0.1% along its normal", "values": {"valence_offset_eV": -4.37, "conduction_offset_eV": -0.59, "work_of_separation_J_per_m2": 1.53, "shortest_distance_across_A": 2.05, "interface_dipole_eV": 1.8, "alignment": "staggered (type II), with the lower conduction edge in ZrO₂ and the higher valence edge in Ca₃VN₃"}, "standard_errors": {}, "definitions": {"valence_offset_eV": "The film's valence edge less the substrate's.", "conduction_offset_eV": "The film's conduction edge less the substrate's.", "work_of_separation_J_per_m2": "The energy to part the interface into two relaxed slabs, with the film still strained.", "shortest_distance_across_A": "The shortest distance between an atom of the substrate and one of the film.", "interface_dipole_eV": "How far joining raises the film's levels against the substrate's, from where a common vacuum level puts them."}, "search": ["the learned potential PET-MAD, with D3's dispersion, relaxed 32 placings, and has a work of separation of 1.76 J/m² for this one", "Ca₃VN₃ ends, before relaxing and in one cell of its face, in Ca₂N₂, Ca₂V₂N₂ at 1.8 Å", "ZrO₂ ends, before relaxing and in one cell of its face, in O, Zr at 1.0 Å, O at 2.1 Å, O at 2.6 Å"], "other_endings": [], "bonding": "shortest distance across 2.05 Å (Zr–N, the film's atom first); contacts within 1.17 times their covalent radii and 0.7 Å of both atoms' shortest: Zr–N 3.8 per nm² at 2.05–2.08 Å, O–Ca 11.5 per nm² at 2.19–2.62 Å", "structure": {"cell_A": [[5.046, 0.0, 0.0], [0.0, 10.317, 0.0], [0.0, 0.0, 57.6]], "symbols": "Ca Ca N N Ca Ca V V N N N N Ca Ca Ca Ca N N Ca Ca V V N N N N Ca Ca Ca Ca N N Ca Ca V V N N N N Ca Ca Ca Ca N N Ca Ca V V N N N N Ca Ca Ca Ca N N Ca Ca V V N N N N Ca Ca Ca Ca N N Ca Ca V V N N N N Ca Ca O Zr O O Zr O O Zr O O Zr O O Zr O O Zr O O Zr O O Zr O O Zr O O Zr O O Zr O O Zr O O Zr O O Zr O O Zr O O Zr O O Zr O O Zr O O Zr O O Zr O O Zr O O Zr O O Zr O O Zr O O Zr O O Zr O O Zr O O Zr O", "substrate_atoms": 84, "positions_from_the_learned_potential_A": [[3.78, 1.05, 7.01], [1.25, 9.26, 7.02], [3.77, 9.15, 7.31], [1.25, 1.17, 7.3], [1.26, 6.21, 8.92], [3.78, 4.1, 8.93], [1.26, 2.07, 8.83], [3.78, 8.24, 8.83], [1.25, 3.87, 8.92], [3.77, 6.44, 8.92], [1.26, 1.3, 10.48], [3.78, 9.01, 10.48], [1.26, 9.14, 10.64], [3.78, 1.16, 10.64], [3.78, 6.37, 11.28], [1.26, 3.95, 11.29], [3.78, 3.89, 11.43], [1.25, 6.43, 11.43], [1.26, 1.12, 13.06], [3.78, 9.2, 13.06], [1.26, 7.19, 13.06], [3.78, 3.12, 13.06], [1.26, 9.01, 13.06], [3.78, 1.31, 13.06], [1.26, 6.44, 14.7], [3.78, 3.88, 14.7], [1.26, 3.97, 14.87], [3.78, 6.35, 14.87], [3.78, 1.19, 15.49], [1.26, 9.12, 15.49], [3.78, 9.03, 15.66], [1.26, 1.28, 15.66], [1.26, 6.28, 17.3], [3.78, 4.04, 17.3], [1.26, 2.03, 17.3], [3.78, 8.28, 17.3], [1.26, 3.85, 17.3], [3.78, 6.47, 17.3], [1.26, 1.28, 18.95], [3.78, 9.03, 18.95], [1.26, 9.12, 19.12], [3.78, 1.19, 19.12], [3.78, 6.35, 19.74], [1.26, 3.97, 19.74], [3.78, 3.88, 19.91], [1.26, 6.44, 19.91], [1.26, 1.12, 21.55], [3.78, 9.2, 21.55], [1.26, 7.19, 21.55], [3.78, 3.12, 21.55], [1.26, 9.01, 21.55], [3.78, 1.31, 21.55], [1.26, 6.44, 23.19], [3.78, 3.88, 23.19], [1.26, 3.97, 23.37], [3.78, 6.35, 23.37], [3.78, 1.19, 23.98], [1.26, 9.12, 23.98], [3.78, 9.03, 24.16], [1.26, 1.28, 24.16], [1.26, 6.28, 25.8], [3.78, 4.04, 25.8], [1.26, 2.03, 25.8], [3.78, 8.28, 25.8], [1.26, 3.85, 25.8], [3.78, 6.47, 25.8], [1.25, 1.29, 27.38], [3.77, 9.04, 27.41], [1.25, 9.23, 27.66], [3.78, 1.17, 27.7], [3.79, 6.35, 28.27], [1.27, 3.82, 28.19], [3.8, 3.81, 28.36], [1.25, 6.4, 28.59], [1.28, 0.97, 30.88], [3.78, 9.33, 30.21], [1.26, 7.33, 30.13], [3.81, 3.12, 30.01], [1.22, 9.08, 29.97], [3.74, 1.37, 30.06], [1.22, 6.63, 31.86], [3.76, 4.17, 31.5], [1.24, 4.3, 31.45], [3.79, 6.5, 31.89], [2.5, 5.38, 50.59], [3.76, 4.09, 49.65], [2.5, 2.8, 48.72], [2.5, 5.38, 47.97], [1.22, 4.1, 47.01], [2.5, 2.82, 46.01], [2.5, 5.41, 45.39], [3.75, 4.11, 44.39], [2.49, 2.82, 43.36], [2.49, 5.4, 42.82], [1.23, 4.11, 41.79], [2.49, 2.82, 40.75], [2.49, 5.4, 40.22], [3.75, 4.11, 39.18], [2.49, 2.78, 38.09], [2.68, 5.29, 37.4], [1.23, 4.03, 36.67], [2.42, 2.93, 35.43], [3.16, 5.6, 34.16], [3.69, 3.72, 33.62], [2.23, 2.35, 32.76], [2.5, 0.22, 50.59], [3.76, 9.25, 49.65], [2.5, 7.96, 48.72], [2.5, 0.22, 47.97], [1.22, 9.26, 47.01], [2.5, 7.98, 46.01], [2.5, 0.25, 45.39], [3.75, 9.27, 44.39], [2.49, 7.98, 43.36], [2.49, 0.24, 42.82], [1.23, 9.27, 41.79], [2.49, 7.98, 40.75], [2.49, 0.24, 40.22], [3.75, 9.27, 39.18], [2.57, 7.89, 38.04], [2.37, 0.2, 37.58], [1.44, 9.09, 36.46], [2.69, 7.88, 35.36], [2.66, 0.24, 35.0], [4.05, 9.41, 33.97], [3.36, 8.64, 32.37], [5.02, 7.96, 50.59], [1.24, 6.67, 49.65], [5.02, 5.38, 48.72], [5.02, 7.96, 47.97], [3.74, 6.68, 47.01], [5.02, 5.4, 46.01], [5.02, 7.99, 45.39], [1.23, 6.69, 44.39], [5.01, 5.4, 43.36], [5.02, 7.98, 42.82], [3.75, 6.69, 41.79], [5.02, 5.4, 40.75], [5.02, 7.98, 40.22], [1.23, 6.69, 39.18], [0.06, 5.38, 38.18], [0.03, 8.03, 37.54], [3.91, 6.68, 36.54], [0.43, 5.65, 35.74], [0.22, 8.01, 34.74], [1.31, 6.41, 33.96], [0.57, 4.54, 33.5], [5.02, 2.8, 50.59], [1.24, 1.51, 49.65], [5.02, 0.22, 48.72], [5.02, 2.8, 47.97], [3.74, 1.52, 47.01], [5.02, 0.25, 46.01], [5.02, 2.83, 45.39], [1.23, 1.53, 44.39], [5.01, 0.24, 43.36], [5.02, 2.82, 42.82], [3.75, 1.53, 41.79], [5.02, 0.24, 40.75], [5.02, 2.82, 40.22], [1.23, 1.53, 39.18], [4.82, 0.4, 38.21], [4.98, 2.85, 37.64], [3.78, 1.47, 36.66], [0.11, 0.17, 35.67], [4.81, 2.64, 35.06], [1.25, 1.51, 34.26], [0.19, 0.4, 32.94]], "relaxed_positions_A": [[3.78, 1.05, 7.01], [1.25, 9.26, 7.02], [3.77, 9.15, 7.31], [1.25, 1.17, 7.3], [1.26, 6.21, 8.92], [3.78, 4.1, 8.93], [1.26, 2.07, 8.83], [3.78, 8.24, 8.83], [1.25, 3.87, 8.92], [3.77, 6.44, 8.92], [1.26, 1.3, 10.48], [3.78, 9.01, 10.48], [1.26, 9.14, 10.64], [3.78, 1.16, 10.64], [3.78, 6.37, 11.28], [1.26, 3.95, 11.29], [3.78, 3.89, 11.43], [1.25, 6.43, 11.43], [1.26, 1.12, 13.06], [3.78, 9.2, 13.06], [1.26, 7.19, 13.06], [3.78, 3.12, 13.06], [1.26, 9.01, 13.06], [3.78, 1.31, 13.06], [1.26, 6.44, 14.7], [3.78, 3.88, 14.7], [1.26, 3.97, 14.87], [3.78, 6.35, 14.87], [3.78, 1.19, 15.49], [1.26, 9.12, 15.49], [3.78, 9.03, 15.66], [1.26, 1.28, 15.66], [1.26, 6.28, 17.3], [3.78, 4.04, 17.3], [1.26, 2.03, 17.3], [3.78, 8.28, 17.3], [1.26, 3.85, 17.3], [3.78, 6.47, 17.3], [1.26, 1.28, 18.95], [3.78, 9.03, 18.95], [1.26, 9.12, 19.12], [3.78, 1.19, 19.12], [3.78, 6.35, 19.74], [1.26, 3.97, 19.74], [3.78, 3.88, 19.91], [1.26, 6.44, 19.91], [1.26, 1.12, 21.55], [3.78, 9.2, 21.55], [1.26, 7.19, 21.55], [3.78, 3.12, 21.55], [1.26, 9.01, 21.55], [3.78, 1.31, 21.55], [1.26, 6.44, 23.19], [3.78, 3.88, 23.19], [1.26, 3.97, 23.37], [3.78, 6.35, 23.37], [3.78, 1.19, 23.98], [1.26, 9.12, 23.98], [3.78, 9.03, 24.16], [1.26, 1.28, 24.16], [1.26, 6.28, 25.8], [3.78, 4.04, 25.8], [1.26, 2.03, 25.8], [3.78, 8.28, 25.8], [1.26, 3.85, 25.8], [3.78, 6.47, 25.8], [1.26, 1.32, 27.41], [3.77, 9.03, 27.44], [1.25, 9.28, 27.64], [3.78, 1.21, 27.68], [3.78, 6.35, 28.3], [1.27, 3.76, 28.2], [3.8, 3.81, 28.4], [1.26, 6.33, 28.78], [1.29, 1.0, 30.87], [3.77, 9.35, 30.11], [1.24, 7.38, 30.22], [3.8, 3.14, 30.05], [1.21, 9.11, 29.96], [3.75, 1.39, 30.08], [1.19, 6.69, 31.98], [3.78, 4.25, 31.57], [1.24, 4.41, 31.39], [3.76, 6.61, 31.9], [2.46, 5.37, 50.59], [3.72, 4.08, 49.65], [2.46, 2.79, 48.72], [2.46, 5.37, 47.98], [1.18, 4.09, 47.02], [2.46, 2.81, 46.02], [2.46, 5.4, 45.4], [3.71, 4.1, 44.4], [2.45, 2.81, 43.37], [2.45, 5.39, 42.83], [1.19, 4.1, 41.8], [2.46, 2.81, 40.76], [2.46, 5.39, 40.22], [3.71, 4.1, 39.19], [2.46, 2.77, 38.16], [2.69, 5.26, 37.4], [1.18, 3.98, 36.68], [2.45, 2.86, 35.56], [3.21, 5.66, 34.19], [3.75, 3.77, 33.6], [2.43, 2.27, 32.85], [2.46, 0.21, 50.59], [3.72, 9.24, 49.65], [2.46, 7.94, 48.72], [2.46, 0.21, 47.98], [1.18, 9.25, 47.02], [2.46, 7.97, 46.02], [2.46, 0.24, 45.4], [3.71, 9.25, 44.4], [2.45, 7.96, 43.37], [2.45, 0.23, 42.83], [1.19, 9.26, 41.8], [2.46, 7.97, 40.76], [2.46, 0.23, 40.22], [3.71, 9.25, 39.19], [2.53, 7.88, 38.1], [2.4, 0.17, 37.62], [1.37, 9.09, 36.5], [2.57, 7.85, 35.4], [2.65, 0.2, 35.03], [4.07, 9.47, 33.93], [3.38, 8.74, 32.34], [4.99, 7.95, 50.59], [1.2, 6.66, 49.65], [4.99, 5.37, 48.72], [4.98, 7.95, 47.98], [3.71, 6.67, 47.02], [4.98, 5.39, 46.02], [4.99, 7.97, 45.4], [1.19, 6.68, 44.4], [4.98, 5.38, 43.37], [4.98, 7.97, 42.83], [3.71, 6.68, 41.8], [4.98, 5.39, 40.76], [4.98, 7.97, 40.22], [1.19, 6.68, 39.19], [0.08, 5.29, 38.24], [0.01, 7.95, 37.57], [3.87, 6.67, 36.47], [0.38, 5.59, 35.77], [0.11, 7.98, 34.8], [1.29, 6.39, 34.01], [0.72, 4.44, 33.52], [4.99, 2.79, 50.59], [1.2, 1.5, 49.65], [4.99, 0.21, 48.72], [4.98, 2.79, 47.98], [3.71, 1.51, 47.02], [4.98, 0.23, 46.02], [4.99, 2.82, 45.4], [1.19, 1.52, 44.4], [4.98, 0.23, 43.37], [4.98, 2.81, 42.83], [3.71, 1.52, 41.8], [4.98, 0.23, 40.76], [4.98, 2.81, 40.22], [1.19, 1.52, 39.19], [4.87, 0.29, 38.22], [4.97, 2.77, 37.7], [3.77, 1.46, 36.63], [0.11, 0.19, 35.69], [4.86, 2.68, 35.13], [1.29, 1.55, 34.27], [0.23, 0.46, 32.96]], "largest_force_eV_per_A": 0.078}, "notes_on_the_results": {"warnings": ["The joined cell has rearranged, moving an atom of O in ZrO₂ by 1.4 Å, and another search could end elsewhere.", "The crystals have begun to react or mix, and the values include that. These atoms have lost at least half of their shortest bonds to their own crystal, and are bonded to the other: 1 O of ZrO₂ (from Zr to Ca)."]}, "run_times": ["structure search with the learned potential PET-MAD and D3 (168 atoms): 468 s on 16 vCPUs (AMD EPYC).", "r²SCAN+rVV10 potentials and edges of a bulk crystal in our DFT code, 2 runs (6 to 14 atoms): 4 to 5 s each on 16 vCPUs (AMD EPYC).", "HSE06 band edges of a bulk crystal in our DFT code, 2 runs (6 to 14 atoms): 6 to 10 s each on 16 vCPUs (AMD EPYC).", "r²SCAN+rVV10 relaxation of a slab in our DFT code, 3 runs (84 to 168 atoms): 54 to 831 s each on 16 vCPUs (AMD EPYC).", "r²SCAN+rVV10 single point of a slab in our DFT code, 3 runs (84 to 168 atoms): 42 to 149 s each on 16 vCPUs (AMD EPYC, Intel Xeon)."]}